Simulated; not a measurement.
{"series": "Adsorption of MoF6 on rutile SnO₂(110)", "what_changes": "how the surface is ended", "about": "These values are gathered from the members' own records, and the series may have further members that aren't given here. A pair of members is compared in the methods that have both. The methods disagree on it if two put it in opposite orders, each by more than any stated margin, and it's otherwise too close to tell if one is within that margin. Signs are counted likewise. A percentage is null where the mean size is within the margin. Agreement between methods doesn't show that they're right.", "quantities": [{"quantity": "adsorption energy, in eV", "methods_and_checks": ["Plane-wave PAW DFT, with one adsorbate in a periodic slab's cell. A learned potential proposed the poses, r²SCAN+rVV10 relaxed the best, and the other functionals took its lowest structure, which they relaxed again on metals and left as it was elsewhere, so another form may be lower in them. Each value is for the lowest structure found in which the adsorbate stays whole, counted from the clean slab and the free adsorbate, and is negative for binding. A member that reacted in every start, or in effect in its lowest structure, is missing. Reactions weren't searched for and no barrier was calculated, so a member with no remark on a lower product may be only metastable too. Members can also differ in their cell, as each one's coverage shows, and unlike surfaces in their slab's thickness and in how fully they're ended."], "members": [{"member": "bare rutile SnO₂(110)", "note": "0.8 per nm²; F bonded to the surface's Sn at 2.33 Å; the search also met a lower product of a reaction, at -2.45 eV in r²SCAN+rVV10; its class is unchecked against measurements; its own record has a doubt", "r²SCAN+rVV10": -1.04, "rev-vdW-DF2": -0.68, "RPBE-D3": -0.59, "HSE06-D3": -0.87}, {"member": "fluorinated rutile SnO₂(110), with 4.7 terminal F and 4.7 bridging F per nm²", "note": "0.8 per nm²; no bond to the surface; its class is unchecked against measurements", "r²SCAN+rVV10": -0.39, "rev-vdW-DF2": -0.23, "RPBE-D3": -0.26, "HSE06-D3": -0.39, "ωB97M-V": -0.36}, {"member": "hydroxylated rutile SnO₂(110), with 4.7 terminal OH and 4.7 bridging OH per nm²", "note": "0.8 per nm²; Mo bonded to the surface's O at 1.78 Å, hydrogen-bonded, with 1 O–H bond of the slab opened; its class is unchecked against measurements", "r²SCAN+rVV10": -1.28, "rev-vdW-DF2": -0.85, "RPBE-D3": -0.49, "HSE06-D3": -1.28, "ωB97M-V": -1.29}], "agreement": {"margin": 0.05, "all methods": {"on_each_member's_sign": {"agree": 3, "disagree": 0}, "on_each_pair's_order": {"agree": 2, "disagree": 1}}, "rev-vdW-DF2 against r²SCAN+rVV10": {"on_each_member's_sign": {"agree": 3, "disagree": 0}, "on_each_pair's_order": {"agree": 3, "disagree": 0}, "mean_difference": 0.317, "mean_absolute_difference_as_percent_of_the_mean_size": 35.1, "mean_absolute_difference_in_changes_between_members_as_percent_of_their_mean_size": 30.3}, "RPBE-D3 against r²SCAN+rVV10": {"on_each_member's_sign": {"agree": 3, "disagree": 0}, "on_each_pair's_order": {"agree": 2, "disagree": 1}, "mean_difference": 0.457, "mean_absolute_difference_as_percent_of_the_mean_size": 50.6, "mean_absolute_difference_in_changes_between_members_as_percent_of_their_mean_size": 74.2}, "HSE06-D3 against r²SCAN+rVV10": {"on_each_member's_sign": {"agree": 3, "disagree": 0}, "on_each_pair's_order": {"agree": 3, "disagree": 0}, "mean_difference": 0.0567, "mean_absolute_difference_as_percent_of_the_mean_size": 6.3, "mean_absolute_difference_in_changes_between_members_as_percent_of_their_mean_size": 19.1}, "ωB97M-V against r²SCAN+rVV10": {"on_each_member's_sign": {"agree": 2, "disagree": 0}, "on_each_pair's_order": {"agree": 1, "disagree": 0}, "mean_difference": 0.01, "mean_absolute_difference_as_percent_of_the_mean_size": 2.4, "mean_absolute_difference_in_changes_between_members_as_percent_of_their_mean_size": 4.5}}}]}